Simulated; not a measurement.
{"film": "amorphous Ga–Zn oxide (Ga:Zn = 1:1)", "defect": "one added O", "series": "Added O atoms in amorphous Ga–Zn oxide (Ga:Zn = 1:1), from site to site", "method": "Plane-wave PAW DFT in our DFT code, at the one k-point (¼, ¼, ¼) and at the film's own fixed lattice. r²SCAN found the structures, with the middle of a smooth cutoff at 330 eV in the searches and then at 540 eV. HSE06, DD-PBE0 and HISS are single points at those structures, at 510 eV. DD-PBE0 has 1/ε∞ = 0.306 of exact exchange, by the film's calculated ε∞, and HISS is a double range-separated hybrid. An even number of electrons was relaxed without spin, and then tested for a lower magnetic state in r²SCAN, but in the hybrids only at a peroxide's saddles with a narrow gap. \"HSE06, relaxed\" is no single point, but has each structure converged again in HSE06. At each charge DFT relaxed starting structures about the site. Where a first round of those gave a form of the wanted sort, with an even number of electrons, a learned potential proposed more. The lowest form of that sort was taken, which needn't be the lowest in the cell. Where hops were searched, it then settled, step by step, into any lower minimum that it reaches with its charge kept, either over less than 0.2 eV or, if that minimum is no hop away, by a way no higher than its lowest hop. The film wasn't annealed about it. At −2 the added O is an oxide ion like the rest, and is taken to be the one that is left over when all O are matched to the perfect film's sites by the least movement. At 0 two O are bonded, as a peroxide. The first starts lay within about 3.5 Å of the chosen O, and were followed wherever they relaxed to. The charge −1, which has one hole within 4.2 Å of the added O, was searched from their forms. A single hole counts as trapped if two atoms have at least 0.45 of its spin in r²SCAN, by Hirshfeld's moments. r²SCAN tends to spread a hole, and to distort the film too little about it. It may find none where a hybrid would, and the hybrids' single points may bind one too weakly. That, or a missed form, would make the correlation energy U too low. So a hole was also relaxed in HSE06 directly, with the metals pushed back from one O near the defect, and the spin set there. It began from r²SCAN's lowest minimum, or from the form with no hole, and r²SCAN's starts may include its result. In \"HSE06, relaxed\", levels and comparisons between sites take the lower of the two forms, unless that hole went over 4.2 Å away. Where it's over 0.1 eV the lower, those comparisons leave out the other methods' values that involve this charge, as a film's means always do. They leave out those values in every method where HSE06's hole didn't stay at the defect, and r²SCAN's lies over 0.2 eV above one that spread or went elsewhere. A hop moves the defect by over 1.5 Å, or changes which anions are bonded to each other. It keeps its charge all the way, and in r²SCAN has a barrier back of at least 0.15 eV. Ways on which the charge leaves for a band weren't aimed at, and don't count. An oxide ion often moves by pushing on the next, so any O within 3 Å of it may make that move. But where the spare's own place moves no more than 1.5 Å, it's called a rearrangement, and isn't ranked among the ion's hops. A peroxide's paths were searched without spin, so a lower one on which its two holes part would be missed. A hop's barrier is r²SCAN's highest saddle over the start, with no zero-point energy or correction for images. Where it has several, those within 0.1 eV of that one were tested too, and some lower ones, as where its prefactor is large. So was every saddle at which a peroxide's bond is over 1.6 Å long, or shared with a third O, as the hybrids raise those. Its rate adds the waiting time over any of them that lengthens the wait by a quarter or more in some method. An untested one may still be the slowest. A rate is along that one way, and counts no time in any minimum but the start. A hop's end may fall further. A single hop may be undone, so these aren't the activation energies of diffusion. Climbing-image nudged elastic bands (NEBs) ran towards the likeliest neighbouring minima. A saddle was sought at each hump, and any that converged was relaxed down both sides, until saddles, or NEBs with no hump, joined the two ends, or a few rounds had run. The lowest hops found are given, with each sort of end in turn. Rates are from harmonic transition-state theory with quantum modes and no thermal expansion, times Skodje and Truhlar's tunnelling factor for a parabolic barrier. A prefactor is one saddle's rate divided by exp(−barrier/kT), so it includes the zero-point energy, which the barrier leaves out. Every method's rate has r²SCAN's prefactor, in which any other mode within 15 cm⁻¹ of zero counts as 15. The modes are the whole cell's, at the lower cutoff. Structures and charges are r²SCAN's. A way that was still unjoined after a few rounds of NEBs was dropped, unless those put it under every joined hop, in which case more were run. In, Ga and Zn count as bonded to O, F or N within 2.65, 2.35 and 2.5 Å, and to Cl within 0.35 more. Two anions are bonded within 2.1 Å, or 2.3 with Cl. A metal's count of O leaves out an added O₂. Its bond to O is broken or made if it passes that length by 0.15 Å on both sides.", "film's_making": "The film is modelled by 8 cubic, periodic and stoichiometric cells of 162 atoms, with no surface and no hydrogen of their own. A learned potential cooled each from a melt, at 10 K/ps from 1,900 to 700 K, at no pressure. r²SCAN relaxed the cells to zero pressure, though a cube keeps a shear stress of about 1 GPa, and aged them: it put a vacancy (neutral, and +2) or a proton at each O, or a hydride beside each metal atom, relaxed, undid that and relaxed again, and kept any form that was over 0.04 eV lower with no O–O or metal–metal bond. A wider search can still find lower ones. A sputtered or ALD film isn't made so, and its structure may differ.", "known_errors": "At 14 sites of seven such defects in two compositions, r²SCAN's search was repeated with about twice the starts and paths. Two, of F and Cl in an O's place, found lower starts and hadn't ended. Of the others' 14 lowest barriers, eight stayed within 0.05 eV, and six fell, by 3 to 23%, so a lower hop is often missed. Converged again in cells four times as large, in r²SCAN at the lower cutoff, 13 barriers moved by 0.06 eV (root mean square; 4% of their mean), and one of them by about 20%. Another, which moves 26 atoms, didn't converge there. At the same structures, 94 r²SCAN barriers, none of them O₂'s, differed in VASP by 0.05 eV (root mean square; 4% of their mean), and the oxide ion's by 9%. Against the RPA at the same structures, 131 barriers of F, Cl, N₂ and the oxide ion differed by 8% in r²SCAN, 4% in HSE06, 5% in DD-PBE0 and 14% in HISS (root mean squares, over their mean of 1.3 eV). But 31 of a peroxide were on average 5% under the RPA's in r²SCAN, and 28% over it in HSE06, 33% in DD-PBE0 and 55% in HISS. These defects' prefactors weren't tested, and nor was the harmonic approximation.", "lab_check": "We know of no measured barrier or rate that is surely this defect's, so these values are unchecked.", "cell": {"atoms": "Ga36 Zn36 O90", "side_Å": 12.69, "film's_density_g/cm³": 5.17}, "site": "cell 7, site 87, an O that was chosen at random, apart from its cell's others", "charges": [{"charge": "−2", "start": {"it_is": "an oxide ion", "its_anions": [{"atom": "O", "its_metals_(and_how_many_O_each_has)": "Ga at 1.83 Å (5 O), Ga at 2.09 Å (5 O), Zn at 2.16 Å (5 O), Zn at 2.19 Å (5 O)", "Bader_charge_e": -1.32}]}, "other_charges'_lowest_forms,_with_electrons_at_the_conduction_edge": {"0": {"away_Å": 5.3, "over_this_start,_with_that_move_but_no_barrier_eV": {"r²SCAN": 2.34, "HSE06": 2.81, "DD-PBE0": 3.87, "HISS": 3.55, "HSE06, relaxed": 2.83}}, "−1": {"away_Å": 0.9, "over_this_start,_with_that_move_but_no_barrier_eV": {"HSE06, relaxed": 1.66}}}, "search": "22 relaxations at neighbouring places, 11 NEBs and 13 saddles, some of which may be the same", "hops": [{"hop": "the spare oxide ion moves on", "the_spare's_place_moves,_whichever_O_takes_it,_by_Å": 4.82, "saddles_on_the_way": 1, "film's_change": {"furthest_move": "O by 2.44 Å", "move_over_0.5_Å": "6 O", "bonds_broken": "2 Ga–O and 4 Zn–O", "bonds_made": "3 Ga–O and 2 Zn–O"}, "saddle": {"its_unstable_mode_moves_most": "O", "moving_O's_metals": "Ga at 1.87 Å (4 O), Ga at 1.95 Å (5 O), Ga at 1.98 Å (5 O)", "atoms_within_3.5_Å_of_the_moving_O_xyz": "O 0.00 0.00 0.00; Ga 1.64 0.76 -0.49; Ga 0.61 -1.85 0.01; Ga -1.15 1.49 -0.61; O 0.57 2.07 -1.32; O -1.14 -2.23 0.43; Zn -1.95 -0.95 1.49; O -1.16 1.99 1.28; O 1.81 -1.44 -1.39; O 2.23 1.24 1.22; Zn 0.66 2.06 1.85; O -2.30 0.46 -1.69; O 1.85 -1.76 1.38; Zn 2.21 -0.20 2.58; O -0.66 -2.16 -2.62", "imaginary_wavenumber_cm⁻¹": 98}, "end": {"it_is": "an oxide ion", "its_anions": [{"atom": "O", "its_metals_(and_how_many_O_each_has)": "Ga at 1.82 Å (4 O), Ga at 1.90 Å (4 O), Ga at 2.00 Å (5 O)", "Bader_charge_e": -1.33}]}, "end_over_the_start_eV": {"r²SCAN": 0.52, "HSE06": 0.58, "DD-PBE0": 0.62, "HISS": 0.61, "HSE06, relaxed": 0.58}, "barrier_eV": {"r²SCAN": 0.9, "HSE06": 0.96, "DD-PBE0": 1.01, "HISS": 1.03, "HSE06, relaxed": 0.96}, "barrier's_range_across_methods": {"eV": 0.14, "percent_of_their_mean": 14}, "zero-point_change_eV": -0.02, "rates": {"100 °C": {"prefactor_THz": 30.0, "log10_of_the_rate_per_second": {"r²SCAN": 1.4, "HSE06": 0.5, "DD-PBE0": -0.2, "HISS": -0.5, "HSE06, relaxed": 0.5}, "range_in_decades": 1.9}, "250 °C": {"prefactor_THz": 30.0, "log10_of_the_rate_per_second": {"r²SCAN": 4.8, "HSE06": 4.2, "DD-PBE0": 3.7, "HISS": 3.5, "HSE06, relaxed": 4.2}, "range_in_decades": 1.3}, "400 °C": {"prefactor_THz": 29.0, "log10_of_the_rate_per_second": {"r²SCAN": 6.8, "HSE06": 6.3, "DD-PBE0": 5.9, "HISS": 5.7, "HSE06, relaxed": 6.3}, "range_in_decades": 1.0}}}, {"hop": "the spare oxide ion moves on", "the_spare's_place_moves,_whichever_O_takes_it,_by_Å": 6.13, "saddles_on_the_way": 1, "film's_change": {"furthest_move": "O by 1.95 Å", "move_over_0.5_Å": "6 O, 1 Ga and 1 Zn", "bonds_broken": "2 Ga–O and 4 Zn–O", "bonds_made": "2 Zn–O"}, "saddle": {"its_unstable_mode_moves_most": "O", "moving_O's_metals": "Ga at 1.80 Å (4 O), Zn at 1.92 Å (4 O), Ga at 2.28 Å (5 O), Zn at 2.50 Å (5 O)", "atoms_within_3.5_Å_of_the_moving_O_xyz": "O 0.00 0.00 0.00; Ga 0.94 0.70 -1.37; Zn 0.37 -1.59 1.02; Ga -0.29 1.08 1.99; Zn -1.59 -0.38 -1.88; O -2.02 0.80 1.49; O 0.23 -0.37 -2.69; O 0.46 -0.52 2.71; O 1.07 2.16 1.52; O 0.54 2.49 -1.28; Ga -2.54 -0.95 1.15; O -1.40 -2.33 1.33; O 1.47 -2.86 0.19; O -3.02 -0.90 -0.68; Zn 2.71 1.17 1.54; O 2.78 0.73 -1.69", "imaginary_wavenumber_cm⁻¹": 97}, "end": {"it_is": "an oxide ion", "its_anions": [{"atom": "O", "its_metals_(and_how_many_O_each_has)": "Ga at 1.81 Å (4 O), Ga at 1.84 Å (4 O), Zn at 2.24 Å (5 O)", "Bader_charge_e": -1.31}]}, "end_over_the_start_eV": {"r²SCAN": 0.65, "HSE06": 0.59, "DD-PBE0": 0.56, "HISS": 0.42, "HSE06, relaxed": 0.59}, "barrier_eV": {"r²SCAN": 0.92, "HSE06": 0.89, "DD-PBE0": 0.88, "HISS": 0.8, "HSE06, relaxed": 0.9}, "barrier's_range_across_methods": {"eV": 0.12, "percent_of_their_mean": 14}, "zero-point_change_eV": 0.04, "rates": {"100 °C": {"prefactor_THz": 1.0, "log10_of_the_rate_per_second": {"r²SCAN": -0.5, "HSE06": -0.1, "DD-PBE0": 0.1, "HISS": 1.2, "HSE06, relaxed": -0.1}, "range_in_decades": 1.6}, "250 °C": {"prefactor_THz": 1.3, "log10_of_the_rate_per_second": {"r²SCAN": 3.2, "HSE06": 3.5, "DD-PBE0": 3.6, "HISS": 4.4, "HSE06, relaxed": 3.5}, "range_in_decades": 1.2}, "400 °C": {"prefactor_THz": 1.5, "log10_of_the_rate_per_second": {"r²SCAN": 5.3, "HSE06": 5.5, "DD-PBE0": 5.6, "HISS": 6.2, "HSE06, relaxed": 5.5}, "range_in_decades": 0.9}}}], "barriers_of_the_other_hops_that_were_found,_in_r²SCAN_at_the_lower_cutoff_eV": [1.11, 1.49, 1.69]}, {"charge": "0", "start": {"it_is": "a peroxide ion", "bonds": ["O–O at 1.479 Å"], "its_anions": [{"atom": "O", "its_metals_(and_how_many_O_each_has)": "Ga at 1.98 Å (6 O), Zn at 2.12 Å (5 O)", "Bader_charge_e": -0.71}, {"atom": "O", "its_metals_(and_how_many_O_each_has)": "Ga at 1.89 Å (4 O), Zn at 2.02 Å (4 O)", "Bader_charge_e": -0.73}]}, "other_charges'_lowest_forms,_with_electrons_at_the_conduction_edge": {"−1": {"away_Å": 6.1, "over_this_start,_with_that_move_but_no_barrier_eV": {"HSE06, relaxed": -1.16}}, "−2": {"away_Å": 5.3, "over_this_start,_with_that_move_but_no_barrier_eV": {"r²SCAN": -2.34, "HSE06": -2.81, "DD-PBE0": -3.87, "HISS": -3.55, "HSE06, relaxed": -2.83}}}, "search": "36 relaxations at neighbouring places, 12 NEBs and 15 saddles, some of which may be the same", "hops": [{"hop": "the O–O bond passes to another pair of O", "saddles_on_the_way": 2, "film's_change": {"furthest_move": "O by 2.75 Å", "move_over_0.5_Å": "3 O", "bonds_broken": "2 Ga–O and 1 Zn–O", "bonds_made": "2 Ga–O and 1 Zn–O"}, "saddle": {"its_unstable_mode_moves_most": "O", "bonds": ["O–O at 1.884 Å", "O–O at 2.048 Å"], "its_anions": [{"atom": "O", "its_metals_(and_how_many_O_each_has)": "Ga at 1.92 Å (5 O), Ga at 1.94 Å (4 O), Zn at 2.03 Å (5 O)", "Bader_charge_e": -1.0}, {"atom": "O", "its_metals_(and_how_many_O_each_has)": "Ga at 1.88 Å (4 O), Ga at 2.02 Å (6 O), Zn at 2.09 Å (5 O)", "Bader_charge_e": -1.12}, {"atom": "O", "its_metals_(and_how_many_O_each_has)": "Zn at 2.06 Å (5 O), Ga at 2.08 Å (5 O), Zn at 2.26 Å (5 O)", "Bader_charge_e": -0.7}], "moving_O's_metals": "Zn at 2.06 Å (5 O), Ga at 2.08 Å (5 O), Zn at 2.26 Å (5 O)", "atoms_within_3.5_Å_of_the_moving_O_xyz": "O 0.00 0.00 0.00; O -1.82 0.46 0.16; O 1.96 -0.54 0.19; Zn 1.36 1.40 0.66; Ga -1.25 -0.89 1.41; Zn -1.41 -0.03 -1.76; Zn 0.17 -2.58 -0.91; Ga -1.49 2.35 -0.14; O 0.07 -0.70 2.71; O -0.96 -2.60 0.63; O -0.46 -1.50 -2.41; O -0.23 2.72 1.14; O -1.13 1.93 -1.95; Ga 1.99 -1.04 2.16; O 1.78 2.76 -0.75; O 2.29 0.88 2.34; Ga 2.98 -1.19 -1.24", "imaginary_wavenumber_cm⁻¹": 253}, "end": {"it_is": "a peroxide ion", "bonds": ["O–O at 1.491 Å"], "its_anions": [{"atom": "O", "its_metals_(and_how_many_O_each_has)": "Ga at 1.98 Å (4 O), Ga at 2.21 Å (5 O), Zn at 2.45 Å (5 O)", "Bader_charge_e": -0.7}, {"atom": "O", "its_metals_(and_how_many_O_each_has)": "Ga at 1.86 Å (4 O), Zn at 1.99 Å (5 O)", "Bader_charge_e": -0.75}]}, "end_over_the_start_eV": {"r²SCAN": 0.67, "HSE06": 0.73, "DD-PBE0": 0.77, "HISS": 0.84, "HSE06, relaxed": 0.73}, "barrier_eV": {"r²SCAN": 1.15, "HSE06": 1.57, "DD-PBE0": 1.7, "HISS": 1.97, "HSE06, relaxed": 1.56}, "barrier's_range_across_methods": {"eV": 0.82, "percent_of_their_mean": 51}, "zero-point_change_eV": -0.07, "rates": {"100 °C": {"prefactor_THz": 41.0, "log10_of_the_rate_per_second": {"r²SCAN": -1.9, "HSE06": -7.5, "DD-PBE0": -9.4, "HISS": -13.0, "HSE06, relaxed": -7.5}, "range_in_decades": 11.1}, "250 °C": {"prefactor_THz": 30.0, "log10_of_the_rate_per_second": {"r²SCAN": 2.4, "HSE06": -1.6, "DD-PBE0": -2.9, "HISS": -5.5, "HSE06, relaxed": -1.6}, "range_in_decades": 7.9}, "400 °C": {"prefactor_THz": 26.0, "log10_of_the_rate_per_second": {"r²SCAN": 4.8, "HSE06": 1.7, "DD-PBE0": 0.7, "HISS": -1.3, "HSE06, relaxed": 1.7}, "range_in_decades": 6.1}}}], "barriers_of_the_other_hops_that_were_found,_in_r²SCAN_at_the_lower_cutoff_eV": [1.32, 1.52, 1.56, 1.71, 1.74, 2.03], "notes": ["In r²SCAN, HSE06, DD-PBE0, HISS and relaxed HSE06, another charge's lowest form lies under the top of every hop that was found, so it may sooner change its charge in a film that has free electrons. Doing so in place may take more."]}], "note_on_the_runs": "A run of rough relaxations has up to four, with the time of all and the steps of the longest.", "run_times": ["rough r²SCAN relaxations of a search, in our DFT code, 15 runs (163 atoms): 336 to 1,508 s each on 4 vCPUs (AMD EPYC, Intel Xeon).", "rough r²SCAN bands, with their saddles and descents, in our DFT code, 23 runs (163 atoms): 545 to 3,671 s each on 4 vCPUs (AMD EPYC, AMD EPYC 9755, Intel Xeon).", "r²SCAN saddle search and single point, in our DFT code, 3 runs (163 atoms): 234 to 448 s each on 8 vCPUs (AMD EPYC, Intel Xeon).", "single points in HSE06, DD-PBE0, HISS, with the search for lower states, in our DFT code, 6 runs (163 atoms): 36 to 38 s each on one H100.", "HSE06 saddle search and single point, in our DFT code, 3 runs (163 atoms): 22 to 24 s each on one H100.", "r²SCAN relaxation and single point, in our DFT code, 3 runs (163 atoms): 146 to 181 s each on 8 vCPUs (AMD EPYC).", "HSE06 relaxation and single point, in our DFT code, 3 runs (163 atoms): 19 to 21 s each on one H100.", "the whole cell's rough r²SCAN force constants, by finite differences, in our DFT code, 5 runs (163 atoms): 149 to 165 s each on one H100."]}